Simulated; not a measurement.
{"formula": "Pd2IrS2", "space_group": "Ibam", "property": "orbital make-up of the electronic states", "method": {"name": "r²SCAN, with Löwdin's projections of the states", "program": "our DFT code", "known_error": "In our tests on 61 crystals, our DFT code and VASP agreed within 0.05 eV on a centre and 1 point on a share nine times in ten, but another choice of orbitals often changes a share by 10 to 60% of itself, and typically moves a centre by 0.1 eV, or by 0.3 for an early metal's d and 0.7 for a metal's p."}, "notes": ["Our DFT code projects the states on free atoms' orbitals, made orthogonal by Löwdin's method, and our own script averages over energy, so counts and shares are approximate.", "A shell's centre is the mean energy of the middle 80% of its filled states, over all its element's atoms, and its marks are the means around their 10% and 90% points. Its count includes its share of the bonds, so a formally empty shell has one too.", "Energies are from the Fermi level, and states are counted down to −12 eV, or −17 for S 3p. A shell may have gaps between its marks, so its centre is a mean and needn't be a level. Weight in a distant band can pull a mark far out, and the centre too.", "Densities of states are of both spins, and are converged to about 5%, except beside narrow peaks and in dips. Those at the Fermi level are averaged over about 0.1 eV, so beside a steep edge they take in its tail.", "The rest of the states lies in shells that aren't named, such as most elements' outer s, or in no orbital, as between the atoms. Most metals' empty p shells aren't projected on, so their neighbours' counts and shares take in part of that weight.", "These states are calculated without spin–orbit coupling, which would split Ir 5d."], "structure": {"cell": {"a": 5.858, "b": 10.057, "c": 5.328}, "sites": [["Ir", "4a", 0, 0, 0.25], ["Pd", "8j", 0.1073, 0.3798, 0], ["S", "8j", 0.2145, 0.1451, 0]], "relaxed_in": "r²SCAN", "starting_structure": "a guess, made by putting other elements into a known structure and scaling its cell"}, "values": {"filled_shells": {"Ir 5d": {"electrons_per_atom": 7.7, "centre_eV": -4.2, "lower_mark_eV": -7.4, "upper_mark_eV": -1.4}, "Pd 4d": {"electrons_per_atom": 9.2, "centre_eV": -3.03, "lower_mark_eV": -5.7, "upper_mark_eV": -1.4}, "S 3p": {"electrons_per_atom": 4.3, "centre_eV": -5.86, "lower_mark_eV": -7.9, "upper_mark_eV": -1.6}}, "states_at_the_fermi_level_per_eV_per_atom": 0.35, "mean_states_per_eV_per_atom_in_ranges_from_the_fermi_level": {"−1.5 to 0 eV": 0.54, "−0.3 to 0 eV": 0.34, "0 to 0.3 eV": 0.45, "0 to 1.5 eV": 0.65}, "shares_at_the_fermi_level_percent": {"Pd 4d": 39, "S 3p": 29, "Ir 5d": 23, "the rest": 9}, "states_at_the_fermi_level_per_eV_per_atom_of_its_element": {"Ir 5d": 0.41, "Pd 4d": 0.34, "S 3p": 0.26}}, "ground_state": {"method": "r²SCAN", "program": "our DFT code", "energy_above_hull_meV_per_atom": 173, "magnetic_order": "none"}, "notes_on_the_results": {"notes": ["Within 1.5 eV of the Fermi level the density of states, per eV and atom and averaged over about 0.1 eV, is highest (0.95) at +1.10 eV. It stays above half of that from +0.18 to +1.38 eV. Within 1.5 eV of the Fermi level it is lowest (0.25) at the upper end of that range."]}, "run_times": {"this_property": ["Our DFT code, r²SCAN single point with density of states (10 atoms, 8×8×8 k-mesh, 14×14×14 k-mesh for the density of states): 27 s on 16 vCPUs (AMD EPYC)."]}}